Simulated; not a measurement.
{"material": "Fm-3m NaI(100) on F-43m CdSe(110)", "family": "junctions of semiconductors and insulators", "design": {"substrate": "CdSe F-43m", "film": "NaI", "fit": 1}, "method": "One abrupt interface between two stoichiometric slabs in vacuum, at 0 K, with the film strained to the substrate. Indices are on the axes of each space group's standard setting. Each crystal was relaxed beforehand in r²SCAN+rVV10 in VASP. The learned potential PET-MAD ranked its faces and endings, and with D3 chose the arrangement, and but for magnetic metals and some other magnets set the film's thinning and inner displacements and each slab's far face, which DFT holds as they are. r²SCAN+rVV10 in our DFT code (PAW, 480 eV, dipole correction) relaxed up to 6 Å on each side of the interface, and the same atoms of each slab alone, for up to three pairs of endings. The values are those of the pair with the highest work of separation less the cost of its two cuts, which is the potential's less what the bare slabs gain in DFT. Band edges are those of the unstrained bulk crystals in HSE06, plus any spin–orbit shift from r²SCAN in VASP, lined up by the atoms' potentials in each slab's middle, and followed to the interface along any field there.", "check_against_measurements": {"summary": "The valence offsets were compared with published measurements on 103 pairs, whatever face was measured, and the conduction offsets on 40, many of them derived from measured gaps. They were 0.91 and 0.93 eV off (root mean square). Half of the valence offsets were within 0.38 eV, but 19 missed by over 1 eV, and the worst by 3.9 eV. Sorted afterwards, those with a face that is said to be made neutral by a partly filled plane, or with a warning of a field, did no better than predicting no change, and those with a gap of over 6 eV were about 1.2 eV off. The work and the dipole are unchecked. About a fifth of the library was added after this comparison: most of its magnets, ordered alloys and semimetals, every crystal of over 24 atoms, and those with Pr, Nd or a noble gas.", "properties": {"valence offset": {"bar": "missed, with a mean error in a change of 0.92 eV, against a bar of 0.35 and 1.76 for predicting no change", "least_change_taken_as_resolved": "0.95 eV"}, "conduction offset": {"bar": "missed, with a mean error in a change of 0.70 eV, against a bar of 0.35 and 1.42 for predicting no change", "least_change_taken_as_resolved": "0.95 eV"}}}, "known_limit": "Our DFT code often warns that a k-mesh, which is shifted off Γ, lacks the crystal's symmetry. For 107 bulk crystals with that warning, the HSE06 gaps were within 0.1 eV of VASP's. Its effect on the slabs is untested.", "warnings": ["Nothing tests how far the two crystals would react in time, or whether this interface could be grown. Other faces, endings or oxygen contents can give very different values."], "substrate": {"formula": "CdSe", "space_group": "F-43m", "lattice_lengths_A": [6.111, 6.111, 6.111], "face": "(110)", "cells_in_the_ending": 1, "outer_planes_before_relaxing": "CdSe, CdSe at 2.2 Å", "on_the_relaxed_bare_face": "each element's outermost atom lies at a depth of 0.0 Å for Se and 0.7 Å for Cd", "hse06_gap_eV": 1.39, "r2scan_rvv10_gap_without_spin_orbit_coupling_eV": 1.01, "spin_orbit_coupling_included": true, "bare_ionisation_energy_eV": 6.18, "bare_electron_affinity_eV": 4.79}, "film": {"formula": "NaI", "space_group": "Fm-3m", "lattice_lengths_A": [6.381, 6.381, 6.381], "face": "(100)", "cells_in_the_ending": 1, "outer_planes_before_relaxing": "NaI, NaI at 3.2 Å", "on_the_relaxed_bare_face": "each element's outermost atom lies at a depth of 0.0 Å for I and 0.2 Å for Na", "note": "The lattice lengths are the unstrained crystal's, and the bare levels the strained film's.", "hse06_gap_eV": 4.47, "r2scan_rvv10_gap_without_spin_orbit_coupling_eV": 4.49, "spin_orbit_coupling_included": true, "bare_ionisation_energy_eV": 6.18, "bare_electron_affinity_eV": 1.71}, "fit": "4 cells of NaI(100) on 3 of CdSe(110), with [001] along [001], in 79.2 Å² and 114 atoms; the film is strained by +1.6% and −4.2% in the plane and +0.9% along its normal", "values": {"valence_offset_eV": -0.65, "conduction_offset_eV": 2.43, "work_of_separation_J_per_m2": 0.19, "shortest_distance_across_A": 3.08, "interface_dipole_eV": -0.66, "alignment": "straddling (type I), with the lower conduction edge in CdSe and the higher valence edge in CdSe"}, "standard_errors": {}, "definitions": {"valence_offset_eV": "The film's valence edge less the substrate's.", "conduction_offset_eV": "The film's conduction edge less the substrate's.", "work_of_separation_J_per_m2": "The energy to part the interface into two relaxed slabs, with the film still strained.", "shortest_distance_across_A": "The shortest distance between an atom of the substrate and one of the film.", "interface_dipole_eV": "How far joining raises the film's levels against the substrate's, from where a common vacuum level puts them."}, "search": ["the learned potential PET-MAD, with D3's dispersion, relaxed 32 placings, and has a work of separation of 0.22 J/m² for this one", "CdSe ends, before relaxing and in one cell of its face, in CdSe, CdSe at 2.2 Å", "NaI ends, before relaxing and in one cell of its face, in NaI, NaI at 3.2 Å"], "other_endings": [], "bonding": "shortest distance across 3.08 Å (Na–Se, the film's atom first); contacts within 1.17 times their covalent radii and 0.7 Å of both atoms' shortest: Na–Se 1.3 per nm² at 3.08 Å, I–Cd 1.3 per nm² at 3.08 Å", "structure": {"cell_A": [[0.0, 6.111, 0.0], [-12.963, 0.0, 0.0], [0.0, 0.0, 56.0]], "symbols": "Cd Se Cd Se Cd Se Cd Se Cd Se Cd Se Cd Se Cd Se Cd Se Cd Se Cd Se Cd Se Cd Se Cd Se Cd Se Cd Se Cd Se Cd Se Cd Se Cd Se Cd Se Cd Se Cd Se Cd Se Cd Se Cd Se Cd Se Cd Se Cd Se Cd Se Cd Se Cd Se Cd Se Na I Na I Na I Na I Na I Na I Na I Na I Na I Na I Na I Na I Na I Na I Na I Na I Na I Na I Na I Na I Na I Na I Na I Na I", "substrate_atoms": 66, "positions_from_the_learned_potential_A": [[-8.64, 0.48, 8.11], [-6.48, 1.69, 7.38], [-6.48, 3.07, 9.6], [-8.64, 4.6, 9.77], [-8.64, 0.04, 11.93], [-6.48, 1.57, 11.84], [-6.48, 3.06, 14.03], [-8.64, 4.58, 14.03], [-8.64, 0.0, 16.19], [-6.48, 1.53, 16.19], [-6.48, 3.06, 18.35], [-8.64, 4.58, 18.35], [-8.64, 0.0, 20.51], [-6.48, 1.53, 20.51], [-6.48, 3.06, 22.67], [-8.64, 4.58, 22.67], [-8.63, 0.05, 24.79], [-6.46, 1.54, 24.83], [-6.53, 3.02, 27.04], [-8.64, 4.59, 26.91], [-8.63, 0.16, 28.9], [-6.53, 1.68, 29.26], [-4.32, 0.48, 8.11], [-2.15, 1.69, 7.38], [-2.16, 3.07, 9.6], [-4.32, 4.6, 9.77], [-4.32, 0.04, 11.93], [-2.16, 1.57, 11.84], [-2.16, 3.06, 14.03], [-4.32, 4.58, 14.03], [-4.32, 0.0, 16.19], [-2.16, 1.53, 16.19], [-2.16, 3.06, 18.35], [-4.32, 4.58, 18.35], [-4.32, 0.0, 20.51], [-2.16, 1.53, 20.51], [-2.16, 3.06, 22.67], [-4.32, 4.58, 22.67], [-4.29, 0.01, 24.81], [-2.16, 1.59, 24.9], [-2.16, 3.13, 27.12], [-4.35, 4.6, 26.98], [-4.33, 0.48, 28.65], [-2.14, 1.68, 29.32], [-12.96, 0.48, 8.11], [-10.8, 1.69, 7.38], [-10.8, 3.07, 9.6], [-12.96, 4.6, 9.77], [-12.96, 0.04, 11.93], [-10.8, 1.57, 11.84], [-10.8, 3.06, 14.03], [0.0, 4.58, 14.03], [0.0, 0.0, 16.19], [-10.8, 1.53, 16.19], [-10.8, 3.06, 18.35], [0.0, 4.58, 18.35], [0.0, 0.0, 20.51], [-10.8, 1.53, 20.51], [-10.8, 3.06, 22.67], [0.0, 4.58, 22.67], [-0.03, 0.01, 24.81], [-10.82, 1.53, 24.82], [-10.74, 3.01, 27.03], [-12.92, 4.58, 26.97], [-12.93, 0.46, 28.63], [-10.74, 1.66, 29.25], [-5.24, 1.86, 48.43], [-5.24, 4.91, 48.62], [-5.24, 4.91, 45.39], [-5.25, 1.86, 45.32], [-5.25, 1.85, 42.14], [-5.25, 4.91, 42.14], [-5.25, 4.91, 38.92], [-5.25, 1.85, 38.92], [-5.24, 1.85, 35.77], [-5.3, 4.91, 35.73], [-5.25, 4.88, 32.59], [-5.21, 1.83, 32.71], [-11.72, 1.86, 48.43], [-11.72, 4.91, 48.62], [-11.72, 4.91, 45.39], [-11.73, 1.86, 45.32], [-11.73, 1.85, 42.14], [-11.73, 4.91, 42.14], [-11.73, 4.91, 38.92], [-11.73, 1.85, 38.92], [-11.76, 1.85, 35.8], [-11.69, 4.91, 35.75], [-11.78, 4.88, 32.59], [-11.78, 1.84, 32.75], [-8.48, 4.92, 48.43], [-8.48, 1.86, 48.62], [-8.48, 1.86, 45.39], [-8.49, 4.91, 45.32], [-8.49, 4.91, 42.14], [-8.49, 1.85, 42.14], [-8.49, 1.85, 38.92], [-8.49, 4.91, 38.92], [-8.5, 4.92, 35.81], [-8.49, 1.86, 35.59], [-8.48, 1.89, 32.28], [-8.54, 4.95, 31.68], [-2.0, 4.92, 48.43], [-2.0, 1.86, 48.62], [-2.0, 1.86, 45.39], [-2.01, 4.91, 45.32], [-2.01, 4.91, 42.14], [-2.01, 1.85, 42.14], [-2.01, 1.85, 38.92], [-2.01, 4.91, 38.92], [-2.02, 4.92, 35.6], [-2.02, 1.86, 35.73], [-2.01, 1.88, 32.39], [-2.01, 4.92, 32.31]], "relaxed_positions_A": [[-8.64, 0.48, 8.11], [-6.48, 1.69, 7.38], [-6.48, 3.07, 9.6], [-8.64, 4.6, 9.77], [-8.64, 0.04, 11.93], [-6.48, 1.57, 11.84], [-6.48, 3.06, 14.03], [-8.64, 4.58, 14.03], [-8.64, 0.0, 16.19], [-6.48, 1.53, 16.19], [-6.48, 3.06, 18.35], [-8.64, 4.58, 18.35], [-8.64, 0.0, 20.51], [-6.48, 1.53, 20.51], [-6.48, 3.06, 22.67], [-8.64, 4.58, 22.67], [-8.63, 0.05, 24.79], [-6.46, 1.54, 24.83], [-6.53, 3.02, 27.04], [-8.64, 4.59, 26.91], [-8.63, 0.16, 28.9], [-6.53, 1.68, 29.26], [-4.32, 0.48, 8.11], [-2.15, 1.69, 7.38], [-2.16, 3.07, 9.6], [-4.32, 4.6, 9.77], [-4.32, 0.04, 11.93], [-2.16, 1.57, 11.84], [-2.16, 3.06, 14.03], [-4.32, 4.58, 14.03], [-4.32, 0.0, 16.19], [-2.16, 1.53, 16.19], [-2.16, 3.06, 18.35], [-4.32, 4.58, 18.35], [-4.32, 0.0, 20.51], [-2.16, 1.53, 20.51], [-2.16, 3.06, 22.67], [-4.32, 4.58, 22.67], [-4.29, 0.01, 24.81], [-2.16, 1.59, 24.9], [-2.16, 3.13, 27.12], [-4.35, 4.6, 26.98], [-4.33, 0.48, 28.65], [-2.14, 1.68, 29.32], [-12.96, 0.48, 8.11], [-10.8, 1.69, 7.38], [-10.8, 3.07, 9.6], [-12.96, 4.6, 9.77], [-12.96, 0.04, 11.93], [-10.8, 1.57, 11.84], [-10.8, 3.06, 14.03], [0.0, 4.58, 14.03], [0.0, 0.0, 16.19], [-10.8, 1.53, 16.19], [-10.8, 3.06, 18.35], [0.0, 4.58, 18.35], [0.0, 0.0, 20.51], [-10.8, 1.53, 20.51], [-10.8, 3.06, 22.67], [0.0, 4.58, 22.67], [-0.03, 0.01, 24.81], [-10.82, 1.53, 24.82], [-10.74, 3.01, 27.03], [-12.92, 4.58, 26.97], [-12.93, 0.46, 28.63], [-10.74, 1.66, 29.25], [-5.24, 1.86, 48.43], [-5.24, 4.91, 48.62], [-5.24, 4.91, 45.39], [-5.25, 1.86, 45.32], [-5.25, 1.85, 42.14], [-5.25, 4.91, 42.14], [-5.25, 4.91, 38.92], [-5.25, 1.85, 38.92], [-5.24, 1.85, 35.77], [-5.3, 4.91, 35.73], [-5.25, 4.88, 32.59], [-5.21, 1.83, 32.71], [-11.72, 1.86, 48.43], [-11.72, 4.91, 48.62], [-11.72, 4.91, 45.39], [-11.73, 1.86, 45.32], [-11.73, 1.85, 42.14], [-11.73, 4.91, 42.14], [-11.73, 4.91, 38.92], [-11.73, 1.85, 38.92], [-11.76, 1.85, 35.8], [-11.69, 4.91, 35.75], [-11.78, 4.88, 32.59], [-11.78, 1.84, 32.75], [-8.48, 4.92, 48.43], [-8.48, 1.86, 48.62], [-8.48, 1.86, 45.39], [-8.49, 4.91, 45.32], [-8.49, 4.91, 42.14], [-8.49, 1.85, 42.14], [-8.49, 1.85, 38.92], [-8.49, 4.91, 38.92], [-8.5, 4.92, 35.81], [-8.49, 1.86, 35.59], [-8.48, 1.89, 32.28], [-8.54, 4.95, 31.68], [-2.0, 4.92, 48.43], [-2.0, 1.86, 48.62], [-2.0, 1.86, 45.39], [-2.01, 4.91, 45.32], [-2.01, 4.91, 42.14], [-2.01, 1.85, 42.14], [-2.01, 1.85, 38.92], [-2.01, 4.91, 38.92], [-2.02, 4.92, 35.6], [-2.02, 1.86, 35.73], [-2.01, 1.88, 32.39], [-2.01, 4.92, 32.31]], "largest_force_eV_per_A": 0.053}, "run_times": ["structure search with the learned potential PET-MAD and D3 (114 atoms): 107 s on 16 vCPUs (AMD EPYC).", "r²SCAN+rVV10 potentials and edges of a bulk crystal in our DFT code, 2 runs (2 atoms): 6 to 7 s each on 16 vCPUs (Intel Xeon).", "HSE06 band edges of a bulk crystal in our DFT code, 2 runs (2 atoms): 5 to 11 s each on 16 vCPUs (AMD EPYC, Intel Xeon).", "r²SCAN+rVV10 relaxation of a slab in our DFT code, 3 runs (48 to 114 atoms): 51 to 255 s each on 16 vCPUs (AMD EPYC, Intel Xeon).", "r²SCAN+rVV10 single point of a slab in our DFT code, 3 runs (48 to 114 atoms): 33 to 317 s each on 16 vCPUs (AMD EPYC, Intel Xeon)."]}